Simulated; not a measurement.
{"material": "Pmmn CuTe(001) on R-3c AlF₃(0001)", "family": "metals on semiconductors and insulators", "design": {"substrate": "AlF3", "film": "CuTe", "fit": 1}, "method": "One abrupt interface between two stoichiometric slabs in vacuum, at 0 K, with the film strained to the substrate. Indices are on the axes of each space group's standard setting. Each crystal was relaxed beforehand in r²SCAN+rVV10 in VASP. The learned potential PET-MAD ranked its faces and endings, and with D3 chose the arrangement, and but for magnetic metals and some other magnets set the film's thinning and inner displacements and each slab's far face, which DFT holds as they are. r²SCAN+rVV10 in our DFT code (PAW, 480 eV, dipole correction) relaxed up to 6 Å on each side of the interface, and the same atoms of each slab alone, for up to three pairs of endings. The values are those of the pair with the highest work of separation less the cost of its two cuts, which is the potential's less what the bare slabs gain in DFT. Band edges are those of the unstrained bulk crystals in HSE06, plus any spin–orbit shift from r²SCAN in VASP, lined up by the atoms' potentials in each slab's middle, and followed to the interface along any field there.", "check_against_measurements": {"summary": "The barriers were compared with published measurements on 249 pairs, whatever face was measured and with a pair's two barriers related by its measured gap, and were 0.45 eV off for electrons and 0.53 for holes (root mean square), with the largest misses on wide gaps. Their differences between two substrates under one metal beat predicting none, though for electrons only narrowly without the gaps of over 5 eV, but those between two metals on one substrate didn't: they were 0.44 eV off against 0.38, though 70% of those measured at 0.2 eV or more had the right sign. The works were compared with those of 62 pairs, mostly from liquid drops on ceramics or glass and then raised by 28% (the median by which the solid metals' calculated surface energies exceed their liquids' measured surface tensions), and were 0.76 J/m² too high on average, most of all on nitrides, SiC and diamond, and their differences were worse than predicting none (1.04 against 0.54 J/m²). The dipole is unchecked. Where two metals' barriers were calculated to differ by 0.65 eV or more, the measured difference was typically a third of that, so a ranking of metals is the calculation's, and may not hold in real contacts. The 25 electron barriers that were calculated at 0.6 eV or less, with 1.5 eV or more for holes, were 0.5 eV too low on average. About a fifth of the library was added after this comparison: most of its magnets, ordered alloys and semimetals, every crystal of over 24 atoms, and those with Pr, Nd or a noble gas. Eleven electron barriers with those metals, seven of them Cr's, were then 0.77 eV off, or 0.43 without Cr on BN, which was 2.2 eV too low. Three more were stopped unfinished.", "properties": {"electron barrier": {"bar": "missed, with an error in a change of substrate of 0.63 eV, against a bar of 0.40 and 1.31 for predicting no change", "least_change_taken_as_resolved": "0.65 eV"}, "hole barrier": {"bar": "missed, with an error in a change of substrate of 0.80 eV, against a bar of 0.40 and 1.71 for predicting no change", "least_change_taken_as_resolved": "0.8 eV"}}, "failed": {"a barrier's change between two metals on one substrate": "an error of 0.44 eV, against a bar of 0.40 and 0.38 for predicting no change", "work of separation": "an error in a change of 1.04 J/m², against a bar of 0.45 and 0.54 for predicting no change"}}, "warnings": ["Nothing tests how far the two crystals would react in time, or whether this interface could be grown. Other faces, endings or oxygen contents can give very different values."], "caution": "Some of these results are doubtful; see the notes after them.", "substrate": {"formula": "AlF3", "space_group": "R-3c", "lattice_lengths_A": [4.795, 4.795, 12.48], "face": "(0001)", "cells_in_the_ending": 2, "outer_planes_before_relaxing": "F, Al at 1.0 Å, F₅ at 2.1 Å", "on_the_relaxed_bare_face": "each element's outermost atom lies at a depth of 0.0 Å for F and 1.6 Å for Al", "hse06_gap_eV": 10.75, "r2scan_rvv10_gap_without_spin_orbit_coupling_eV": 9.22, "spin_orbit_coupling_included": false, "bare_ionisation_energy_eV": 13.38, "bare_electron_affinity_eV": 2.64}, "film": {"formula": "CuTe", "space_group": "Pmmn", "lattice_lengths_A": [3.195, 3.984, 7.101], "face": "(001)", "cells_in_the_ending": 1, "outer_planes_before_relaxing": "Te, Cu at 1.7 Å, Cu at 2.2 Å", "on_the_relaxed_bare_face": "each element's outermost atom lies at a depth of 0.0 Å for Te and 1.6 Å for Cu", "note": "The lattice lengths are the unstrained crystal's, and the bare levels the strained film's.", "bare_work_function_eV": 4.82}, "fit": "6 cells of CuTe(001) on 4 of AlF₃(0001), with [010] along [1-100], in 79.7 Å² and 192 atoms; the film is strained by +4.2% and +0.1% in the plane and −2.7% along its normal", "values": {"electron_barrier_eV": 2.19, "hole_barrier_eV": 8.56, "work_of_separation_J_per_m2": 0.12, "shortest_distance_across_A": 3.27, "interface_dipole_eV": -0.01}, "standard_errors": {"work_of_separation_J_per_m2": 0.02, "electron_barrier_eV": 0.52, "hole_barrier_eV": 0.52, "interface_dipole_eV": 0.04, "shortest_distance_across_A": 0.04}, "definitions": {"electron_barrier_eV": "The substrate's conduction edge less the Fermi level.", "hole_barrier_eV": "The Fermi level less the substrate's valence edge.", "work_of_separation_J_per_m2": "The energy to part the interface into two relaxed slabs, with the film still strained.", "shortest_distance_across_A": "The shortest distance between an atom of the substrate and one of the film.", "interface_dipole_eV": "How far joining raises the film's levels against the substrate's, from where a common vacuum level puts them.", "standard_errors": "Rough allowances for tied endings, a field in a slab, charge in r²SCAN's bands or a semimetal's gap on the k-mesh. They aren't statistical, and leave out the method's own error."}, "search": ["the learned potential PET-MAD, with D3's dispersion, relaxed 32 placings of 2 pairs of endings, and has a work of separation of 0.15 J/m² for this one", "AlF₃(0001) is made neutral by a partly filled outer plane, and ends, before relaxing and in 2 cells of its face, in F, Al at 1.0 Å, F₅ at 2.1 Å", "CuTe ends, before relaxing and in one cell of its face, in Te, Cu at 1.7 Å, Cu at 2.2 Å"], "other_endings": ["in the same DFT with AlF₃ ending in F₃, Al₂ at 1.0 Å, F₆ at 2.1 Å, which ranks 0.00 J/m² behind: electron barrier 1.16 eV, hole barrier 9.59 eV, dipole −0.09 eV and work of separation 0.17 J/m², with a bare ionisation energy of 14.49 eV for AlF₃ and Te–F nearest across (its joined cell's furthest atom, of F, moved 1.54 Å; less sure, for a rearranged joined cell and a rearranged bare slab)", "another pair of endings ties with the first, in this ranking or in the potential's alone, so its values could have come first"], "bonding": "shortest distance across 3.27 Å (Te–F, the film's atom first); contacts within 1.17 times their covalent radii and 0.7 Å of both atoms' shortest: none", "structure": {"cell_A": [[-7.193, -4.153, 0.0], [4.795, -8.305, 0.0], [0.0, 0.0, 48.0]], "symbols": "F Al F F F F F Al Al F F F F F F Al Al F F F F F F Al Al F F F F F F Al Al F F F F F F Al Al F F F F F F Al Al F F F F F F Al Al F F F F F F Al Al F F F F F Al F F Al F F F F F Al Al F F F F F F Al Al F F F F F F Al Al F F F F F F Al Al F F F F F F Al Al F F F F F F Al Al F F F F F F Al Al F F F F F F Al Al F F F F F Al F Te Cu Cu Te Te Cu Cu Te Te Cu Cu Te Te Cu Cu Te Te Cu Cu Te Te Cu Cu Te Te Cu Cu Te Te Cu Cu Te Te Cu Cu Te Te Cu Cu Te Te Cu Cu Te Te Cu Cu Te", "substrate_atoms": 144, "positions_from_the_learned_potential_A": [[0.03, -2.58, 6.86], [0.05, -2.71, 8.48], [-1.46, -2.51, 9.25], [0.7, -4.1, 9.24], [-1.36, -5.57, 9.2], [-4.0, -6.35, 9.13], [-6.29, -5.58, 9.28], [2.32, -9.67, 10.28], [-4.81, -5.61, 10.38], [-0.91, -4.34, 11.39], [-2.91, -2.74, 11.35], [-0.96, -1.13, 11.33], [-5.73, -4.38, 11.31], [-5.35, -6.94, 11.39], [-3.37, -5.19, 11.32], [-2.39, -4.12, 12.39], [-0.01, -0.03, 12.39], [0.96, -3.91, 13.46], [0.52, -1.41, 13.41], [-1.45, -3.01, 13.45], [-3.84, -3.88, 13.44], [-1.93, -5.53, 13.42], [-3.84, -7.21, 13.42], [0.0, -2.77, 14.48], [-4.8, -2.77, 14.48], [-0.96, -1.66, 15.52], [-0.48, -4.15, 15.52], [1.44, -2.5, 15.52], [-3.35, -5.81, 15.52], [-5.28, -4.15, 15.52], [-3.35, -2.5, 15.52], [-2.4, -1.38, 16.56], [-4.8, -5.54, 16.56], [-6.24, -5.26, 17.6], [-4.31, -6.92, 17.6], [0.96, -4.43, 17.6], [-1.44, -5.26, 17.6], [-1.91, -2.77, 17.6], [-3.84, -4.43, 17.6], [0.0, -0.0, 18.64], [-2.4, -4.15, 18.64], [1.44, -3.04, 19.68], [-0.48, -1.38, 19.68], [-5.75, -3.88, 19.68], [-3.35, -3.04, 19.68], [-2.88, -5.54, 19.68], [-0.96, -3.88, 19.68], [-0.0, -2.77, 20.72], [-4.8, -2.77, 20.72], [-3.84, -6.65, 21.78], [-4.3, -4.15, 21.76], [0.93, -1.64, 21.77], [-1.45, -2.55, 21.79], [0.48, -4.16, 21.8], [-1.44, -5.81, 21.81], [-4.81, -5.53, 22.8], [-2.35, -1.38, 22.78], [-5.72, -4.35, 23.85], [-5.36, -6.91, 23.84], [-3.37, -5.23, 23.84], [-0.94, -4.47, 23.95], [-2.96, -2.72, 23.89], [-0.9, -1.13, 23.83], [-4.74, -8.24, 24.91], [-2.43, -4.11, 24.84], [-2.72, -4.84, 26.29], [-4.01, -7.22, 26.01], [0.87, -4.05, 26.0], [0.63, -1.32, 25.94], [-1.48, -2.82, 25.83], [0.02, -2.73, 26.65], [-0.1, -2.67, 28.28], [2.42, -6.73, 6.86], [2.45, -6.87, 8.48], [0.94, -6.66, 9.25], [3.1, -8.26, 9.24], [1.04, -9.73, 9.2], [-1.6, -10.5, 9.13], [-3.9, -9.73, 9.28], [-0.08, -5.52, 10.28], [-2.41, -9.76, 10.38], [1.49, -8.49, 11.39], [-0.51, -6.89, 11.35], [1.44, -5.28, 11.33], [-3.33, -8.53, 11.31], [-2.95, -11.09, 11.39], [-0.97, -9.34, 11.32], [0.01, -8.27, 12.39], [2.39, -4.19, 12.39], [3.35, -8.07, 13.46], [2.91, -5.56, 13.41], [0.95, -7.16, 13.45], [-1.44, -8.03, 13.44], [0.47, -9.68, 13.42], [-1.45, -11.36, 13.42], [2.4, -6.92, 14.48], [-2.4, -6.92, 14.48], [1.44, -5.81, 15.52], [1.91, -8.31, 15.52], [3.84, -6.65, 15.52], [-0.96, -9.96, 15.52], [-2.88, -8.31, 15.52], [-0.96, -6.65, 15.52], [-0.0, -5.54, 16.56], [-2.4, -9.69, 16.56], [-3.84, -9.42, 17.6], [-1.91, -11.07, 17.6], [3.35, -8.58, 17.6], [0.96, -9.42, 17.6], [0.48, -6.92, 17.6], [-1.44, -8.58, 17.6], [2.4, -4.15, 18.64], [-0.0, -8.31, 18.64], [3.84, -7.19, 19.68], [1.91, -5.54, 19.68], [-3.35, -8.03, 19.68], [-0.96, -7.19, 19.68], [-0.48, -9.69, 19.68], [1.44, -8.03, 19.68], [2.4, -6.92, 20.72], [-2.4, -6.92, 20.72], [-1.44, -10.8, 21.78], [-1.9, -8.3, 21.77], [3.33, -5.77, 21.74], [0.96, -6.68, 21.81], [2.92, -8.32, 21.74], [0.96, -9.95, 21.78], [-2.42, -9.69, 22.79], [0.01, -5.55, 22.83], [-3.34, -8.56, 23.84], [-2.99, -11.09, 23.77], [-0.99, -9.41, 23.87], [1.52, -8.51, 23.81], [-0.54, -6.95, 23.92], [1.45, -5.27, 23.9], [-2.36, -12.37, 24.87], [0.09, -8.37, 24.8], [0.3, -9.41, 26.07], [-1.81, -11.26, 26.0], [3.2, -8.3, 25.88], [2.94, -5.56, 25.97], [0.81, -7.05, 25.93], [2.38, -7.02, 26.64], [2.4, -7.11, 28.27], [-2.38, -7.15, 41.14], [-4.18, -8.19, 39.55], [-3.17, -5.76, 38.98], [-4.97, -6.8, 37.39], [-2.38, -7.14, 34.43], [-4.17, -8.18, 32.83], [-3.17, -5.77, 32.26], [-4.96, -6.81, 30.67], [1.22, -5.08, 41.14], [-0.58, -6.11, 39.55], [0.43, -3.68, 38.98], [-1.37, -4.72, 37.39], [1.22, -5.07, 34.4], [-0.59, -6.1, 32.83], [0.41, -3.69, 32.24], [-1.39, -4.74, 30.65], [-0.78, -9.92, 41.14], [-2.58, -10.96, 39.55], [-1.57, -8.53, 38.98], [-3.37, -9.57, 37.39], [-0.78, -9.93, 34.41], [-2.56, -10.97, 32.8], [-1.59, -8.52, 32.28], [-3.37, -9.55, 30.67], [2.82, -7.84, 41.14], [1.02, -8.88, 39.55], [2.02, -6.45, 38.98], [0.22, -7.49, 37.39], [2.82, -7.84, 34.39], [1.02, -8.9, 32.81], [2.02, -6.45, 32.24], [0.19, -7.5, 30.67], [-3.98, -4.38, 41.14], [-5.78, -5.42, 39.55], [-4.77, -2.99, 38.98], [-6.57, -4.03, 37.39], [-3.98, -4.37, 34.4], [-5.78, -5.39, 32.81], [-4.78, -2.99, 32.23], [-6.58, -4.05, 30.63], [-0.38, -2.31, 41.14], [-2.18, -3.34, 39.55], [-1.17, -0.91, 38.98], [-2.97, -1.95, 37.39], [-0.38, -2.3, 34.39], [-2.19, -3.33, 32.8], [-1.18, -0.92, 32.23], [-2.98, -1.96, 30.63]], "relaxed_positions_A": [[0.03, -2.58, 6.86], [0.05, -2.71, 8.48], [-1.46, -2.51, 9.25], [0.7, -4.1, 9.24], [-1.36, -5.57, 9.2], [-4.0, -6.35, 9.13], [-6.29, -5.58, 9.28], [2.32, -9.67, 10.28], [-4.81, -5.61, 10.38], [-0.91, -4.34, 11.39], [-2.91, -2.74, 11.35], [-0.96, -1.13, 11.33], [-5.73, -4.38, 11.31], [-5.35, -6.94, 11.39], [-3.37, -5.19, 11.32], [-2.39, -4.12, 12.39], [-0.01, -0.03, 12.39], [0.96, -3.91, 13.46], [0.52, -1.41, 13.41], [-1.45, -3.01, 13.45], [-3.84, -3.88, 13.44], [-1.93, -5.53, 13.42], [-3.84, -7.21, 13.42], [0.0, -2.77, 14.48], [-4.8, -2.77, 14.48], [-0.96, -1.66, 15.52], [-0.48, -4.15, 15.52], [1.44, -2.5, 15.52], [-3.35, -5.81, 15.52], [-5.28, -4.15, 15.52], [-3.35, -2.5, 15.52], [-2.4, -1.38, 16.56], [-4.8, -5.54, 16.56], [-6.24, -5.26, 17.6], [-4.31, -6.92, 17.6], [0.96, -4.43, 17.6], [-1.44, -5.26, 17.6], [-1.91, -2.77, 17.6], [-3.84, -4.43, 17.6], [0.0, 0.0, 18.64], [-2.4, -4.15, 18.64], [1.44, -3.04, 19.68], [-0.48, -1.38, 19.68], [-5.75, -3.88, 19.68], [-3.35, -3.04, 19.68], [-2.88, -5.54, 19.68], [-0.96, -3.88, 19.68], [0.0, -2.77, 20.72], [-4.8, -2.77, 20.72], [-3.84, -6.63, 21.77], [-4.31, -4.16, 21.75], [0.94, -1.64, 21.74], [-1.45, -2.54, 21.77], [0.49, -4.16, 21.77], [-1.43, -5.82, 21.79], [-4.82, -5.53, 22.81], [-2.36, -1.39, 22.79], [-5.75, -4.37, 23.83], [-5.37, -6.92, 23.81], [-3.41, -5.21, 23.88], [-0.93, -4.41, 23.85], [-2.94, -2.75, 23.86], [-0.91, -1.13, 23.82], [-4.78, -8.23, 24.92], [-2.36, -4.13, 24.83], [-2.26, -5.11, 26.16], [-4.07, -7.16, 25.98], [0.81, -4.02, 25.95], [0.55, -1.33, 25.93], [-1.56, -2.81, 25.86], [-0.05, -2.74, 26.69], [-0.15, -2.68, 28.3], [2.42, -6.73, 6.86], [2.45, -6.87, 8.48], [0.94, -6.66, 9.25], [3.1, -8.26, 9.24], [1.04, -9.73, 9.2], [-1.6, -10.5, 9.13], [-3.9, -9.73, 9.28], [-0.08, -5.52, 10.28], [-2.41, -9.76, 10.38], [1.49, -8.49, 11.39], [-0.51, -6.89, 11.35], [1.44, -5.28, 11.33], [-3.33, -8.53, 11.31], [-2.95, -11.09, 11.39], [-0.97, -9.34, 11.32], [0.01, -8.27, 12.39], [2.39, -4.19, 12.39], [3.35, -8.07, 13.46], [2.91, -5.56, 13.41], [0.95, -7.16, 13.45], [-1.44, -8.03, 13.44], [0.47, -9.68, 13.42], [-1.45, -11.36, 13.42], [2.4, -6.92, 14.48], [-2.4, -6.92, 14.48], [1.44, -5.81, 15.52], [1.91, -8.31, 15.52], [3.84, -6.65, 15.52], [-0.96, -9.96, 15.52], [-2.88, -8.31, 15.52], [-0.96, -6.65, 15.52], [0.0, -5.54, 16.56], [-2.4, -9.69, 16.56], [-3.84, -9.42, 17.6], [-1.91, -11.07, 17.6], [3.35, -8.58, 17.6], [0.96, -9.42, 17.6], [0.48, -6.92, 17.6], [-1.44, -8.58, 17.6], [2.4, -4.15, 18.64], [0.0, -8.31, 18.64], [3.84, -7.19, 19.68], [1.91, -5.54, 19.68], [-3.35, -8.03, 19.68], [-0.96, -7.19, 19.68], [-0.48, -9.69, 19.68], [1.44, -8.03, 19.68], [2.4, -6.92, 20.72], [-2.4, -6.92, 20.72], [-1.43, -10.77, 21.77], [-1.92, -8.3, 21.76], [3.33, -5.78, 21.74], [0.96, -6.68, 21.79], [2.91, -8.32, 21.73], [0.97, -9.96, 21.77], [-2.43, -9.68, 22.81], [0.02, -5.55, 22.82], [-3.38, -8.56, 23.84], [-2.99, -11.09, 23.76], [-1.01, -9.37, 23.88], [1.51, -8.51, 23.78], [-0.53, -6.93, 23.91], [1.45, -5.27, 23.88], [-2.38, -12.37, 24.88], [0.1, -8.36, 24.81], [0.4, -9.47, 26.0], [-1.77, -11.24, 25.95], [3.19, -8.23, 25.85], [2.87, -5.54, 25.97], [0.79, -7.07, 25.94], [2.36, -7.0, 26.69], [2.41, -7.14, 28.3], [-2.38, -7.14, 41.22], [-4.18, -8.18, 39.62], [-3.17, -5.75, 39.06], [-4.97, -6.79, 37.47], [-2.37, -7.13, 34.41], [-4.17, -8.15, 32.82], [-3.18, -5.73, 32.25], [-4.95, -6.78, 30.65], [1.22, -5.07, 41.22], [-0.58, -6.1, 39.62], [0.42, -3.67, 39.06], [-1.38, -4.71, 37.47], [1.22, -5.06, 34.38], [-0.59, -6.08, 32.82], [0.42, -3.66, 32.22], [-1.38, -4.73, 30.65], [-0.78, -9.91, 41.22], [-2.58, -10.94, 39.62], [-1.58, -8.51, 39.06], [-3.38, -9.56, 37.47], [-0.77, -9.92, 34.4], [-2.54, -10.98, 32.81], [-1.57, -8.53, 32.27], [-3.35, -9.54, 30.67], [2.81, -7.83, 41.22], [1.01, -8.87, 39.62], [2.02, -6.44, 39.06], [0.22, -7.48, 37.47], [2.83, -7.83, 34.38], [1.05, -8.91, 32.81], [2.03, -6.45, 32.23], [0.2, -7.49, 30.68], [-3.98, -4.37, 41.22], [-5.78, -5.41, 39.62], [-4.77, -2.98, 39.06], [-6.57, -4.02, 37.47], [-3.97, -4.36, 34.4], [-5.78, -5.38, 32.81], [-4.76, -3.0, 32.22], [-6.56, -4.02, 30.62], [-0.38, -2.3, 41.22], [-2.18, -3.33, 39.62], [-1.18, -0.9, 39.06], [-2.98, -1.94, 37.47], [-0.37, -2.29, 34.39], [-2.18, -3.31, 32.81], [-1.16, -0.92, 32.21], [-2.97, -1.95, 30.62]], "largest_force_eV_per_A": 0.097}, "notes_on_the_results": {"known_limit": "Against measurements of liquid metals on crystals with a gap, this method's works of separation did worse than predicting no change. They are those of ideal, clean faces, and can be many times the measured ones, above all on diamond, SiC and nitrides. Our DFT code often warns that a k-mesh, which is shifted off Γ, lacks the crystal's symmetry. For 107 bulk crystals with that warning, the HSE06 gaps were within 0.1 eV of VASP's. Its effect on the slabs is untested. ", "warnings": ["AlF₃'s bare levels, and so the dipole, are those of its partly filled plane, and may be far from a real surface's. So may the line-up, where the crystals hardly bond.", "The joined cell has rearranged, moving an atom of F in AlF₃ by 1.7 Å, and another search could end elsewhere.", "Alone, the slab of AlF₃ has rearranged, moving an atom of F by 1.5 Å, much as in the joined cell. Its bare levels are that slab's, and the work is measured against it."]}, "run_times": ["structure search with the learned potential PET-MAD and D3 (192 atoms): 847 s on 16 vCPUs (AMD EPYC).", "r²SCAN+rVV10 potentials and edges of a bulk crystal in our DFT code (8 atoms): 9 s on 16 vCPUs (AMD EPYC).", "HSE06 band edges of a bulk crystal in our DFT code (8 atoms): 10 s on 16 vCPUs (Intel Xeon).", "r²SCAN+rVV10 relaxation of a slab in our DFT code, 5 runs (48 to 192 atoms): 27 to 1,010 s each on 16 vCPUs (AMD EPYC, Intel Xeon).", "r²SCAN+rVV10 single point of a slab in our DFT code, 5 runs (48 to 192 atoms): 46 to 682 s each on 16 vCPUs (AMD EPYC, Intel Xeon)."]}